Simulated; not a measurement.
{"material": "Pm-3m SrTiO₃(110) on Fd-3m La₂Hf₂O₇(110)", "family": "junctions of semiconductors and insulators", "design": {"substrate": "La2Hf2O7", "film": "SrTiO3", "fit": 1}, "method": "One abrupt interface between two stoichiometric slabs in vacuum, at 0 K, with the film strained to the substrate. Indices are on the axes of each space group's standard setting. Each crystal was relaxed beforehand in r²SCAN+rVV10 in VASP. The learned potential PET-MAD ranked its faces and endings, and with D3 chose the arrangement, and but for magnetic metals and some other magnets set the film's thinning and inner displacements and each slab's far face, which DFT holds as they are. r²SCAN+rVV10 in our DFT code (PAW, 480 eV, dipole correction) relaxed up to 6 Å on each side of the interface, and the same atoms of each slab alone, for up to three pairs of endings. The values are those of the pair with the highest work of separation less the cost of its two cuts, which is the potential's less what the bare slabs gain in DFT. Band edges are those of the unstrained bulk crystals in HSE06, plus any spin–orbit shift from r²SCAN in VASP, lined up by the atoms' potentials in each slab's middle, and followed to the interface along any field there.", "check_against_measurements": {"summary": "The valence offsets were compared with published measurements on 103 pairs, whatever face was measured, and the conduction offsets on 40, many of them derived from measured gaps. They were 0.91 and 0.93 eV off (root mean square). Half of the valence offsets were within 0.38 eV, but 19 missed by over 1 eV, and the worst by 3.9 eV. Sorted afterwards, those with a face that is said to be made neutral by a partly filled plane, or with a warning of a field, did no better than predicting no change, and those with a gap of over 6 eV were about 1.2 eV off. The work and the dipole are unchecked. About a fifth of the library was added after this comparison: most of its magnets, ordered alloys and semimetals, every crystal of over 24 atoms, and those with Pr, Nd or a noble gas.", "properties": {"valence offset": {"bar": "missed, with a mean error in a change of 0.92 eV, against a bar of 0.35 and 1.76 for predicting no change", "least_change_taken_as_resolved": "0.95 eV"}, "conduction offset": {"bar": "missed, with a mean error in a change of 0.70 eV, against a bar of 0.35 and 1.42 for predicting no change", "least_change_taken_as_resolved": "0.95 eV"}}}, "known_limit": "Our DFT code often warns that a k-mesh, which is shifted off Γ, lacks the crystal's symmetry. For 107 bulk crystals with that warning, the HSE06 gaps were within 0.1 eV of VASP's. Its effect on the slabs is untested.", "warnings": ["Nothing tests how far the two crystals would react in time, or whether this interface could be grown. Other faces, endings or oxygen contents can give very different values."], "caution": "Some of these results are doubtful; see the notes after them.", "substrate": {"formula": "La2Hf2O7", "space_group": "Fd-3m", "lattice_lengths_A": [10.736, 10.736, 10.736], "face": "(110)", "cells_in_the_ending": 1, "outer_planes_before_relaxing": "O₂, LaHf at 0.3 Å, O₂ at 0.7 Å, La₂Hf₂O₆ at 2.2 Å (the cut goes through a plane of O₄, and leaves it partly filled, with O₂)", "on_the_relaxed_bare_face": "each element's outermost atom lies at a depth of 0.0 Å for O, 0.2 Å for La and 0.3 Å for Hf", "hse06_gap_eV": 5.9, "r2scan_rvv10_gap_without_spin_orbit_coupling_eV": 4.76, "spin_orbit_coupling_included": true, "bare_ionisation_energy_eV": 6.67, "bare_electron_affinity_eV": 0.76}, "film": {"formula": "SrTiO3", "space_group": "Pm-3m", "lattice_lengths_A": [3.902, 3.902, 3.902], "face": "(110)", "cells_in_the_ending": 1, "outer_planes_before_relaxing": "O, SrTiO at 1.4 Å, O₂ at 2.8 Å (the cut goes through a plane of O₂, and leaves it partly filled, with O)", "on_the_relaxed_bare_face": "each element's outermost atom lies at a depth of 0.0 Å for O, 1.0 Å for Ti and 1.1 Å for Sr", "note": "The lattice lengths are the unstrained crystal's, and the bare levels the strained film's.", "hse06_gap_eV": 3.34, "r2scan_rvv10_gap_without_spin_orbit_coupling_eV": 2.27, "spin_orbit_coupling_included": true, "bare_ionisation_energy_eV": 7.45, "bare_electron_affinity_eV": 4.12}, "fit": "4 cells of SrTiO₃(110) on 1 of La₂Hf₂O₇(110), with [001] along [1-10], in 81.5 Å² and 250 atoms; the film is strained by −2.7% and −2.7% in the plane and +1.8% along its normal", "values": {"valence_offset_eV": -0.04, "conduction_offset_eV": -2.61, "work_of_separation_J_per_m2": 1.03, "shortest_distance_across_A": 2.01, "interface_dipole_eV": 0.75, "alignment": "between types I and II, as the two valence edges are nearly level"}, "standard_errors": {}, "definitions": {"valence_offset_eV": "The film's valence edge less the substrate's.", "conduction_offset_eV": "The film's conduction edge less the substrate's.", "work_of_separation_J_per_m2": "The energy to part the interface into two relaxed slabs, with the film still strained.", "shortest_distance_across_A": "The shortest distance between an atom of the substrate and one of the film.", "interface_dipole_eV": "How far joining raises the film's levels against the substrate's, from where a common vacuum level puts them."}, "search": ["the learned potential PET-MAD, with D3's dispersion, relaxed 32 placings, and has a work of separation of 1.12 J/m² for this one", "La₂Hf₂O₇ ends, before relaxing and in one cell of its face, in O₂, LaHf at 0.3 Å, O₂ at 0.7 Å, La₂Hf₂O₆ at 2.2 Å (the cut goes through a plane of O₄, and leaves it partly filled, with O₂)", "SrTiO₃ ends, before relaxing and in one cell of its face, in O, SrTiO at 1.4 Å, O₂ at 2.8 Å (the cut goes through a plane of O₂, and leaves it partly filled, with O)"], "other_endings": [], "bonding": "shortest distance across 2.01 Å (Ti–O, the film's atom first); contacts within 1.17 times their covalent radii and 0.7 Å of both atoms' shortest: Ti–O 2.5 per nm² at 2.01–2.02 Å, O–Hf 1.2 per nm² at 2.43 Å, O–La 6.1 per nm² at 2.60–2.62 Å, Sr–O 2.5 per nm² at 2.67 Å", "structure": {"cell_A": [[7.592, 0.0, 0.0], [0.0, 10.736, 0.0], [0.0, 0.0, 53.76]], "symbols": "O O La Hf O O La La Hf Hf O O O O O O O O O O La La Hf Hf O O O O La La Hf Hf O O O O O O O O O O La La Hf Hf O O O O La La Hf Hf O O O O O O O O O O La La Hf Hf O O O O La La Hf Hf O O O O O O O O O O La La Hf Hf O O O O La La Hf Hf O O O O O O O O La Hf O O O Sr Ti O O O Sr Ti O O O Sr Ti O O O Sr Ti O O O Sr Ti O O O Sr Ti O O O Sr Ti O O O Sr Ti O O O Sr Ti O O O Sr Ti O O O Sr Ti O O O Sr Ti O O O Sr Ti O O O Sr Ti O O O Sr Ti O O O Sr Ti O O O Sr Ti O O O Sr Ti O O O Sr Ti O O O Sr Ti O O O Sr Ti O O O Sr Ti O O O Sr Ti O O O Sr Ti O O O Sr Ti O O O Sr Ti O O O Sr Ti O O O Sr Ti O O", "substrate_atoms": 110, "positions_from_the_learned_potential_A": [[5.9, 8.11, 7.15], [1.69, 8.11, 7.14], [3.79, 9.57, 7.35], [7.59, 9.23, 7.48], [1.48, 0.01, 7.7], [6.12, 0.01, 7.7], [1.92, 6.7, 9.11], [5.67, 6.7, 9.11], [1.8, 1.2, 9.3], [5.79, 1.2, 9.3], [3.79, 8.3, 9.17], [0.0, 5.51, 9.25], [0.0, 2.12, 9.23], [3.8, 0.72, 8.98], [0.0, 8.55, 9.3], [3.8, 5.18, 9.22], [1.58, 10.7, 10.8], [2.26, 2.7, 10.67], [5.34, 2.7, 10.66], [6.01, 10.7, 10.81], [7.59, 4.04, 10.97], [3.8, 9.26, 11.21], [7.59, 9.32, 11.19], [3.79, 4.1, 10.99], [6.01, 8.07, 11.48], [5.35, 5.36, 11.49], [2.24, 5.36, 11.49], [1.58, 8.07, 11.48], [5.69, 1.34, 13.01], [1.9, 1.34, 13.01], [5.69, 6.71, 13.01], [1.9, 6.71, 13.01], [7.59, 2.68, 13.01], [3.8, 10.74, 13.01], [3.8, 7.57, 13.01], [0.0, 5.85, 13.01], [3.8, 3.16, 13.01], [0.0, 10.26, 13.01], [5.35, 5.37, 14.57], [6.03, 8.05, 14.57], [1.56, 8.05, 14.57], [2.24, 5.37, 14.57], [3.8, 9.39, 14.91], [0.0, 4.03, 14.91], [3.8, 4.03, 14.91], [0.0, 9.39, 14.91], [2.24, 2.68, 15.25], [1.56, 10.74, 15.25], [6.03, 10.74, 15.25], [5.35, 2.68, 15.25], [1.9, 6.71, 16.81], [5.69, 6.71, 16.81], [1.9, 1.34, 16.81], [5.69, 1.34, 16.81], [3.8, 8.05, 16.81], [0.0, 5.37, 16.81], [0.0, 2.2, 16.81], [3.8, 0.48, 16.81], [0.0, 8.53, 16.81], [3.8, 4.89, 16.81], [1.56, 0.0, 18.37], [2.24, 2.68, 18.37], [5.35, 2.68, 18.37], [6.03, 0.0, 18.37], [0.0, 4.03, 18.71], [3.8, 9.39, 18.71], [0.0, 9.39, 18.71], [3.8, 4.03, 18.71], [6.03, 8.05, 19.05], [5.35, 5.37, 19.05], [2.24, 5.37, 19.05], [1.56, 8.05, 19.05], [5.66, 1.39, 20.58], [1.92, 1.38, 20.58], [5.72, 6.69, 20.61], [1.88, 6.69, 20.61], [7.59, 2.7, 20.61], [3.79, 10.67, 20.62], [3.8, 7.54, 20.6], [0.0, 5.83, 20.6], [3.79, 3.2, 20.61], [0.01, 10.2, 20.63], [5.35, 5.42, 22.17], [6.05, 8.13, 22.07], [1.54, 8.13, 22.06], [2.25, 5.43, 22.19], [3.8, 9.09, 22.44], [7.59, 4.15, 22.59], [3.8, 4.14, 22.6], [0.0, 9.34, 22.49], [2.19, 2.78, 22.78], [1.64, 0.06, 22.68], [5.95, 0.06, 22.67], [5.4, 2.77, 22.78], [1.96, 6.42, 24.94], [5.64, 6.42, 24.96], [1.82, 1.33, 24.17], [5.78, 1.32, 24.16], [3.79, 8.06, 24.59], [7.59, 5.36, 24.5], [7.59, 2.18, 24.46], [3.8, 1.19, 24.76], [0.01, 8.17, 24.53], [3.81, 4.98, 24.47], [1.46, 10.47, 25.32], [6.12, 10.44, 25.29], [3.79, 9.89, 26.13], [7.59, 9.35, 26.1], [5.9, 8.34, 27.07], [1.71, 8.34, 27.07], [5.7, 0.47, 46.62], [3.8, 6.92, 45.48], [5.7, 9.79, 45.6], [3.8, 9.34, 45.8], [5.7, 8.08, 44.2], [5.7, 10.73, 44.04], [3.8, 9.55, 42.69], [5.7, 6.9, 42.74], [3.8, 6.81, 42.74], [5.7, 0.13, 41.33], [5.7, 8.18, 41.33], [3.8, 6.84, 39.92], [5.7, 9.52, 39.92], [3.8, 9.52, 39.92], [5.7, 8.18, 38.52], [5.7, 0.13, 38.52], [3.8, 9.52, 37.11], [5.7, 6.84, 37.11], [3.8, 6.84, 37.11], [5.7, 0.13, 35.71], [5.7, 8.18, 35.71], [3.8, 6.84, 34.3], [5.7, 9.52, 34.3], [3.8, 9.52, 34.3], [5.67, 8.18, 32.84], [5.68, 0.15, 32.96], [3.8, 9.53, 31.55], [5.71, 6.88, 31.47], [3.8, 6.82, 31.29], [5.69, 10.71, 30.27], [5.87, 8.08, 30.01], [3.8, 6.82, 28.62], [5.69, 9.6, 28.66], [3.8, 9.24, 28.67], [5.44, 0.38, 27.69], [5.7, 5.84, 46.62], [3.8, 1.55, 45.48], [5.7, 4.42, 45.6], [3.8, 3.98, 45.8], [5.7, 2.72, 44.2], [5.7, 5.36, 44.04], [3.8, 4.18, 42.69], [5.7, 1.53, 42.74], [3.8, 1.45, 42.74], [5.7, 5.49, 41.33], [5.7, 2.81, 41.33], [3.8, 1.47, 39.92], [5.7, 4.15, 39.92], [3.8, 4.15, 39.92], [5.7, 2.81, 38.52], [5.7, 5.49, 38.52], [3.8, 4.15, 37.11], [5.7, 1.47, 37.11], [3.8, 1.47, 37.11], [5.7, 5.49, 35.71], [5.7, 2.81, 35.71], [3.8, 1.47, 34.3], [5.7, 4.15, 34.3], [3.8, 4.15, 34.3], [5.71, 2.83, 32.88], [5.63, 5.49, 32.88], [3.8, 4.16, 31.54], [5.71, 1.47, 31.51], [3.8, 1.5, 31.53], [5.77, 5.4, 30.05], [5.77, 2.71, 30.02], [3.8, 1.5, 29.0], [5.72, 4.29, 28.63], [3.8, 3.92, 28.56], [5.65, 5.53, 27.31], [1.9, 0.47, 46.62], [0.0, 6.92, 45.48], [1.9, 9.79, 45.6], [0.01, 9.34, 45.8], [1.9, 8.08, 44.2], [1.9, 10.73, 44.04], [0.0, 9.55, 42.69], [1.9, 6.9, 42.74], [0.0, 6.81, 42.74], [1.9, 0.13, 41.33], [1.9, 8.18, 41.33], [0.0, 6.84, 39.92], [1.9, 9.52, 39.92], [0.0, 9.52, 39.92], [1.9, 8.18, 38.52], [1.9, 0.13, 38.52], [0.0, 9.52, 37.11], [1.9, 6.84, 37.11], [0.0, 6.84, 37.11], [1.9, 0.13, 35.71], [1.9, 8.18, 35.71], [0.0, 6.84, 34.3], [1.9, 9.52, 34.3], [0.0, 9.52, 34.3], [1.93, 8.18, 32.84], [1.92, 0.15, 32.96], [0.0, 9.52, 31.53], [1.88, 6.88, 31.47], [0.0, 6.73, 31.59], [1.91, 10.7, 30.27], [1.73, 8.08, 30.01], [0.0, 6.88, 28.54], [1.91, 9.6, 28.66], [0.01, 9.7, 28.45], [2.17, 0.38, 27.7], [1.9, 5.84, 46.62], [0.0, 1.55, 45.48], [1.9, 4.42, 45.6], [0.01, 3.98, 45.8], [1.9, 2.72, 44.2], [1.9, 5.36, 44.04], [0.0, 4.18, 42.69], [1.9, 1.53, 42.74], [0.0, 1.45, 42.74], [1.9, 5.49, 41.33], [1.9, 2.81, 41.33], [0.0, 1.47, 39.92], [1.9, 4.15, 39.92], [0.0, 4.15, 39.92], [1.9, 2.81, 38.52], [1.9, 5.49, 38.52], [0.0, 4.15, 37.11], [1.9, 1.47, 37.11], [0.0, 1.47, 37.11], [1.9, 5.49, 35.71], [1.9, 2.81, 35.71], [0.0, 1.47, 34.3], [1.9, 4.15, 34.3], [0.0, 4.15, 34.3], [1.88, 2.83, 32.87], [1.97, 5.49, 32.88], [0.0, 4.14, 31.53], [1.89, 1.47, 31.51], [0.0, 1.41, 31.54], [1.84, 5.4, 30.05], [1.83, 2.71, 30.02], [0.0, 1.44, 28.78], [1.88, 4.3, 28.63], [0.01, 3.88, 28.37], [1.95, 5.53, 27.31]], "relaxed_positions_A": [[5.9, 8.11, 7.15], [1.69, 8.11, 7.14], [3.79, 9.57, 7.35], [7.59, 9.23, 7.48], [1.48, 0.01, 7.7], [6.12, 0.01, 7.7], [1.92, 6.7, 9.11], [5.67, 6.7, 9.11], [1.8, 1.2, 9.3], [5.79, 1.2, 9.3], [3.79, 8.3, 9.17], [0.0, 5.51, 9.25], [0.0, 2.12, 9.23], [3.8, 0.72, 8.98], [0.0, 8.55, 9.3], [3.8, 5.18, 9.22], [1.58, 10.7, 10.8], [2.26, 2.7, 10.67], [5.34, 2.7, 10.66], [6.01, 10.7, 10.81], [7.59, 4.04, 10.97], [3.8, 9.26, 11.21], [7.59, 9.32, 11.19], [3.79, 4.1, 10.99], [6.01, 8.07, 11.48], [5.35, 5.36, 11.49], [2.24, 5.36, 11.49], [1.58, 8.07, 11.48], [5.69, 1.34, 13.01], [1.9, 1.34, 13.01], [5.69, 6.71, 13.01], [1.9, 6.71, 13.01], [7.59, 2.68, 13.01], [3.8, 10.74, 13.01], [3.8, 7.57, 13.01], [0.0, 5.85, 13.01], [3.8, 3.16, 13.01], [0.0, 10.26, 13.01], [5.35, 5.37, 14.57], [6.03, 8.05, 14.57], [1.56, 8.05, 14.57], [2.24, 5.37, 14.57], [3.8, 9.39, 14.91], [0.0, 4.03, 14.91], [3.8, 4.03, 14.91], [0.0, 9.39, 14.91], [2.24, 2.68, 15.25], [1.56, 10.74, 15.25], [6.03, 10.74, 15.25], [5.35, 2.68, 15.25], [1.9, 6.71, 16.81], [5.69, 6.71, 16.81], [1.9, 1.34, 16.81], [5.69, 1.34, 16.81], [3.8, 8.05, 16.81], [0.0, 5.37, 16.81], [0.0, 2.2, 16.81], [3.8, 0.48, 16.81], [0.0, 8.53, 16.81], [3.8, 4.89, 16.81], [1.56, 0.0, 18.37], [2.24, 2.68, 18.37], [5.35, 2.68, 18.37], [6.03, 0.0, 18.37], [0.0, 4.03, 18.71], [3.8, 9.39, 18.71], [0.0, 9.39, 18.71], [3.8, 4.03, 18.71], [6.03, 8.05, 19.05], [5.35, 5.37, 19.05], [2.24, 5.37, 19.05], [1.56, 8.05, 19.05], [5.66, 1.38, 20.56], [1.92, 1.38, 20.57], [5.72, 6.69, 20.6], [1.88, 6.69, 20.6], [7.59, 2.7, 20.62], [3.79, 10.67, 20.64], [3.8, 7.54, 20.61], [0.0, 5.83, 20.6], [3.8, 3.21, 20.62], [0.0, 10.19, 20.63], [5.34, 5.43, 22.2], [6.06, 8.12, 22.09], [1.53, 8.12, 22.08], [2.25, 5.43, 22.2], [3.8, 9.1, 22.43], [7.59, 4.14, 22.57], [3.8, 4.14, 22.59], [0.0, 9.34, 22.48], [2.19, 2.78, 22.79], [1.64, 0.06, 22.69], [5.95, 0.06, 22.68], [5.4, 2.77, 22.79], [1.95, 6.43, 24.88], [5.64, 6.43, 24.89], [1.82, 1.34, 24.17], [5.77, 1.33, 24.16], [3.79, 8.07, 24.59], [7.59, 5.35, 24.5], [7.59, 2.16, 24.45], [3.8, 1.18, 24.76], [0.01, 8.19, 24.55], [3.8, 4.97, 24.48], [1.46, 10.48, 25.33], [6.12, 10.46, 25.32], [3.79, 9.9, 26.14], [7.59, 9.37, 26.1], [5.89, 8.36, 27.1], [1.7, 8.37, 27.1], [5.7, 0.48, 46.63], [3.8, 6.92, 45.49], [5.7, 9.8, 45.62], [3.8, 9.35, 45.81], [5.7, 8.09, 44.22], [5.7, 10.74, 44.06], [3.8, 9.55, 42.71], [5.7, 6.9, 42.76], [3.8, 6.82, 42.75], [5.7, 0.13, 41.34], [5.7, 8.18, 41.34], [3.8, 6.84, 39.94], [5.7, 9.53, 39.94], [3.8, 9.53, 39.94], [5.7, 8.18, 38.53], [5.7, 0.13, 38.53], [3.8, 9.53, 37.13], [5.7, 6.84, 37.13], [3.8, 6.84, 37.13], [5.7, 0.13, 35.72], [5.7, 8.18, 35.72], [3.8, 6.84, 34.32], [5.7, 9.53, 34.32], [3.8, 9.53, 34.32], [5.67, 8.18, 32.87], [5.68, 0.15, 32.99], [3.8, 9.53, 31.55], [5.71, 6.88, 31.48], [3.8, 6.83, 31.32], [5.68, 10.72, 30.3], [5.86, 8.1, 30.05], [3.8, 6.84, 28.61], [5.69, 9.61, 28.67], [3.8, 9.27, 28.69], [5.46, 0.4, 27.72], [5.7, 5.85, 46.63], [3.8, 1.55, 45.49], [5.7, 4.43, 45.62], [3.8, 3.98, 45.81], [5.7, 2.72, 44.22], [5.7, 5.37, 44.06], [3.8, 4.18, 42.71], [5.7, 1.54, 42.76], [3.8, 1.45, 42.75], [5.7, 5.5, 41.34], [5.7, 2.82, 41.34], [3.8, 1.47, 39.94], [5.7, 4.16, 39.94], [3.8, 4.16, 39.94], [5.7, 2.82, 38.53], [5.7, 5.5, 38.53], [3.8, 4.16, 37.13], [5.7, 1.47, 37.13], [3.8, 1.47, 37.13], [5.7, 5.5, 35.72], [5.7, 2.82, 35.72], [3.8, 1.47, 34.32], [5.7, 4.16, 34.32], [3.8, 4.16, 34.32], [5.72, 2.83, 32.91], [5.63, 5.5, 32.9], [3.8, 4.17, 31.54], [5.71, 1.48, 31.52], [3.8, 1.51, 31.56], [5.77, 5.41, 30.06], [5.77, 2.73, 30.05], [3.8, 1.51, 29.02], [5.71, 4.31, 28.63], [3.8, 3.93, 28.58], [5.64, 5.55, 27.34], [1.9, 0.48, 46.63], [0.0, 6.92, 45.49], [1.9, 9.8, 45.62], [0.01, 9.35, 45.81], [1.9, 8.09, 44.22], [1.9, 10.74, 44.06], [0.0, 9.55, 42.71], [1.9, 6.9, 42.76], [0.0, 6.82, 42.75], [1.9, 0.13, 41.34], [1.9, 8.18, 41.34], [0.0, 6.84, 39.94], [1.9, 9.53, 39.94], [0.0, 9.53, 39.94], [1.9, 8.18, 38.53], [1.9, 0.13, 38.53], [0.0, 9.53, 37.13], [1.9, 6.84, 37.13], [0.0, 6.84, 37.13], [1.9, 0.13, 35.72], [1.9, 8.18, 35.72], [0.0, 6.84, 34.32], [1.9, 9.53, 34.32], [0.0, 9.53, 34.32], [1.93, 8.18, 32.87], [1.92, 0.15, 32.99], [0.0, 9.52, 31.54], [1.88, 6.88, 31.48], [0.0, 6.74, 31.61], [1.92, 10.72, 30.3], [1.74, 8.1, 30.05], [0.0, 6.9, 28.55], [1.9, 9.61, 28.67], [0.0, 9.71, 28.51], [2.15, 0.4, 27.72], [1.9, 5.85, 46.63], [0.0, 1.55, 45.49], [1.9, 4.43, 45.62], [0.01, 3.98, 45.81], [1.9, 2.72, 44.22], [1.9, 5.37, 44.06], [0.0, 4.18, 42.71], [1.9, 1.54, 42.76], [0.0, 1.45, 42.75], [1.9, 5.5, 41.34], [1.9, 2.82, 41.34], [0.0, 1.47, 39.94], [1.9, 4.16, 39.94], [0.0, 4.16, 39.94], [1.9, 2.82, 38.53], [1.9, 5.5, 38.53], [0.0, 4.16, 37.13], [1.9, 1.47, 37.13], [0.0, 1.47, 37.13], [1.9, 5.5, 35.72], [1.9, 2.82, 35.72], [0.0, 1.47, 34.32], [1.9, 4.16, 34.32], [0.0, 4.16, 34.32], [1.88, 2.83, 32.91], [1.97, 5.5, 32.9], [0.0, 4.14, 31.54], [1.89, 1.48, 31.52], [0.0, 1.42, 31.57], [1.83, 5.41, 30.06], [1.83, 2.73, 30.05], [0.0, 1.45, 28.8], [1.88, 4.31, 28.63], [0.0, 3.89, 28.39], [1.95, 5.55, 27.33]], "largest_force_eV_per_A": 0.043}, "notes_on_the_results": {"warnings": ["La₂Hf₂O₇'s bare levels, and so the dipole, are those of its partly filled plane, and may be far from a real surface's. So may the line-up, where the crystals hardly bond.", "In the slab of SrTiO₃, the elements' potentials have shifted from the bulk's by amounts that differ by 0.30 eV, and their mean places its edges.", "SrTiO₃'s bare levels, and so the dipole, are those of its partly filled plane, and may be far from a real surface's. So may the line-up, where the crystals hardly bond."]}, "run_times": ["structure search with the learned potential PET-MAD and D3 (250 atoms): 552 s on 16 vCPUs (AMD EPYC).", "r²SCAN+rVV10 potentials and edges of a bulk crystal in our DFT code, 2 runs (5 to 22 atoms): 4 to 9 s each on 16 vCPUs (AMD EPYC).", "HSE06 band edges of a bulk crystal in our DFT code (22 atoms): 20 s on 60 vCPUs (AMD EPYC).", "HSE06 band edges of a bulk crystal in our DFT code (5 atoms): 5 s on 16 vCPUs (Intel Xeon).", "r²SCAN+rVV10 relaxation of a slab in our DFT code, 3 runs (110 to 250 atoms): 81 to 945 s each on 16 vCPUs (AMD EPYC).", "r²SCAN+rVV10 single point of a slab in our DFT code, 3 runs (110 to 250 atoms): 88 to 465 s each on 16 vCPUs (AMD EPYC, Intel Xeon)."]}